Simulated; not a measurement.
{"formula": "RaPdCl5", "space_group": "Immm", "property": "altermagnetism and spin splitting", "method": {"name": "r²SCAN+rVV10", "program": "dft", "known_error": "Its classing of a given order agreed with a second analysis for all 137 antiferromagnets in our tests, so it is as sure as the calculated order and structure."}, "notes": ["These values belong to the calculated collinear order, which may well not be the real one, and another order would have others.", "In the calculated order, spins are opposed in all of the Pd–Pd pairs at 5.06 Å and in none at 6.69 Å. The real crystal's pattern can be another.", "The values leave out spin–orbit coupling.", "The remaining notes are on the crystal's structure and ground state.", "Nearly all the compounds of Ra from which the hull is built are copies of like elements' compounds, so a missing competing phase is likelier than usual.", "r²SCAN+rVV10 can choose the wrong magnetic order, or give one to a crystal that really has none."], "caution": "The crystal's structure or ground state is in some doubt; see the notes after the results.", "values": {"is_altermagnet": false, "largest_spin_moment_within_a_sphere_μB": 0.2}, "structure": {"cell": {"a": 5.065, "b": 6.687, "c": 10.776}, "sites": [["Ra", "2a", 0, 0, 0], ["Pd", "2c", 0.5, 0.5, 0], ["Cl", "2d", 0.5, 0, 0.5], ["Cl", "8l", 0, 0.2509, 0.3516]], "relaxed_in": "r²SCAN+rVV10", "starting_structure": "a guess, made by putting other elements into another crystal's structure, with its cell estimated from like compounds, by learned potentials and a fit to DFT's volumes"}, "ground_state": {"method": "r²SCAN+rVV10", "program": "dft", "energy_above_hull_meV_per_atom": 0, "magnetic_order": "antiferromagnetic"}, "notes_on_the_results": {"notes": ["It isn't an altermagnet, since a translation takes one spin's atoms to the other's, which makes the two spins' bands the same at every k-point. None of the orders that were searched is one.", "The remaining notes are on the crystal's structure and ground state.", "In r²SCAN+rVV10, a gap as narrow as this crystal's is often half the real one, or less."]}}